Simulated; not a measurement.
{"formula": "FrAgMgS2", "space_group": "Cmme", "property": "effective masses", "method": {"name": "r²SCAN+rVV10 without spin–orbit coupling or phonons, as the bare bands' conductivity masses, averaged over each edge's carriers at 300 K", "program": "The DFT code and BoltzTraP2 26.3.1", "known_error": "In our tests against HSE06 with spin–orbit coupling, r²SCAN's mean masses were 8% off for the electrons of 12 semiconductors and 13% off for the holes of nine, which were mostly too light."}, "notes": ["A carrier's mass is the harmonic mean over directions.", "The distance to the next band is the least at one k-point, among the states within 0.1 eV of the edge.", "Coordinates of k are in the reciprocal axes of the conventional cell.", "The remaining notes are on the crystal's structure and ground state.", "Nearly all the compounds of Fr from which the hull is built are copies of like elements' compounds, so a missing competing phase is likelier than usual.", "r²SCAN+rVV10 puts Cu's and Ag's filled d levels too high, so such a compound's gap is typically 0.6 to 1.1 eV too narrow, and can close."], "caution": "Some of these results are doubtful; see the notes after them.", "values": {"electron_mass_mₑ": 0.48, "electron_masses_by_direction_mₑ": {"along b": 0.42, "along a": 0.44, "along c": 0.63}, "electron_density_of_states_mass_mₑ": 0.77, "effective_density_of_conduction_states_at_300_K_per_cm3": 1.7e+19, "conduction_bottom_at": "Γ", "distance_to_the_next_conduction_band_eV": 0.32, "hole_mass_mₑ": 0.79, "hole_masses_by_direction_mₑ": {"along a": 0.36, "along c": 1.0, "along b": 39}, "hole_density_of_states_mass_mₑ": 2.2, "effective_density_of_valence_states_at_300_K_per_cm3": 8e+19, "valence_top_at": "zone-boundary point k = (0, 1, 0)", "distance_to_the_next_valence_band_eV": 0.62}, "structure": {"cell": {"a": 6.197, "b": 14.22, "c": 6.232}, "sites": [["Fr", "4g", 0, 0.25, 0.2273], ["Ag", "4c", 0, 0, 0], ["Mg", "4b", 0.25, 0, 0.5], ["S", "8m", 0, 0.1023, 0.6997]], "relaxed_in": "r²SCAN+rVV10", "starting_structure": "a guess, made by putting other elements into another crystal's structure, with its cell estimated from like compounds, by learned potentials and a fit to DFT's volumes"}, "ground_state": {"method": "r²SCAN+rVV10", "program": "dft", "energy_above_hull_meV_per_atom": 0, "magnetic_order": "none"}, "notes_on_the_results": {"notes": ["The conduction band comes within 0.02 eV of its bottom at the zone-boundary point k = (0, 1, 0) too.", "HSE06 puts the valence top at Γ, so the holes' masses may differ from these."]}, "run_times": {"this_property": ["r²SCAN+rVV10 single point with band energies, 2 runs (10 atoms, 36 k-points): 19 s (bands at 42 k-points) and 23 s (bands at 1 k-point) on 4 vCPUs.", "r²SCAN+rVV10 single point with band energies, 5 runs (10 atoms, 36 k-points): from 21 s (bands at 123 k-points) to 36 s (bands at 320 k-points) on 16 vCPUs (Intel Xeon), summing to 2.2 min.", "BoltzTraP2, band interpolation and Boltzmann transport (10 atoms, 3 bands, 640 irreducible k-points): 13 s on 4 vCPUs (AMD EPYC).", "Together these used 39 vCPU-minutes."]}}